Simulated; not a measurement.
{"material": "Im-3m Ta(100) on R-3m AgScO₂(01-12)", "family": "metals on semiconductors and insulators", "design": {"substrate": "AgScO2", "film": "Ta", "fit": 1}, "method": "One abrupt interface between two stoichiometric slabs in vacuum, at 0 K, with the film strained to the substrate. Indices are on the axes of each space group's standard setting. Each crystal was relaxed beforehand in r²SCAN+rVV10 in VASP. The learned potential PET-MAD ranked its faces and endings, and with D3 chose the arrangement, and but for magnetic metals and some other magnets set the film's thinning and inner displacements and each slab's far face, which DFT holds as they are. r²SCAN+rVV10 in our DFT code (PAW, 480 eV, dipole correction) relaxed up to 6 Å on each side of the interface, and the same atoms of each slab alone, for up to three pairs of endings. The values are those of the pair with the highest work of separation less the cost of its two cuts, which is the potential's less what the bare slabs gain in DFT. Band edges are those of the unstrained bulk crystals in HSE06, plus any spin–orbit shift from r²SCAN in VASP, lined up by the atoms' potentials in each slab's middle, and followed to the interface along any field there.", "check_against_measurements": {"summary": "The barriers were compared with published measurements on 249 pairs, whatever face was measured and with a pair's two barriers related by its measured gap, and were 0.45 eV off for electrons and 0.53 for holes (root mean square), with the largest misses on wide gaps. Their differences between two substrates under one metal beat predicting none, though for electrons only narrowly without the gaps of over 5 eV, but those between two metals on one substrate didn't: they were 0.44 eV off against 0.38, though 70% of those measured at 0.2 eV or more had the right sign. The works were compared with those of 62 pairs, mostly from liquid drops on ceramics or glass and then raised by 28% (the median by which the solid metals' calculated surface energies exceed their liquids' measured surface tensions), and were 0.76 J/m² too high on average, most of all on nitrides, SiC and diamond, and their differences were worse than predicting none (1.04 against 0.54 J/m²). The dipole is unchecked. Where two metals' barriers were calculated to differ by 0.65 eV or more, the measured difference was typically a third of that, so a ranking of metals is the calculation's, and may not hold in real contacts. The 25 electron barriers that were calculated at 0.6 eV or less, with 1.5 eV or more for holes, were 0.5 eV too low on average. About a fifth of the library was added after this comparison: most of its magnets, ordered alloys and semimetals, every crystal of over 24 atoms, and those with Pr, Nd or a noble gas. Eleven electron barriers with those metals, seven of them Cr's, were then 0.77 eV off, or 0.43 without Cr on BN, which was 2.2 eV too low. Three more were stopped unfinished.", "properties": {"electron barrier": {"bar": "missed, with an error in a change of substrate of 0.63 eV, against a bar of 0.40 and 1.31 for predicting no change", "least_change_taken_as_resolved": "0.65 eV"}, "hole barrier": {"bar": "missed, with an error in a change of substrate of 0.80 eV, against a bar of 0.40 and 1.71 for predicting no change", "least_change_taken_as_resolved": "0.8 eV"}}, "failed": {"a barrier's change between two metals on one substrate": "an error of 0.44 eV, against a bar of 0.40 and 0.38 for predicting no change", "work of separation": "an error in a change of 1.04 J/m², against a bar of 0.45 and 0.54 for predicting no change"}}, "known_limit": "Against measurements of liquid metals on crystals with a gap, this method's works of separation did worse than predicting no change. They are those of ideal, clean faces, and can be many times the measured ones, above all on diamond, SiC and nitrides. Our DFT code often warns that a k-mesh, which is shifted off Γ, lacks the crystal's symmetry. For 107 bulk crystals with that warning, the HSE06 gaps were within 0.1 eV of VASP's. Its effect on the slabs is untested.", "warnings": ["Nothing tests how far the two crystals would react in time, or whether this interface could be grown. Other faces, endings or oxygen contents can give very different values."], "caution": "Some of these results are doubtful; see the notes after them.", "substrate": {"formula": "AgScO2", "space_group": "R-3m", "lattice_lengths_A": [3.199, 3.199, 18.572], "face": "(01-12)", "cells_in_the_ending": 1, "outer_planes_before_relaxing": "O, AgSc at 0.6 Å, O at 1.2 Å, O at 2.7 Å", "on_the_relaxed_bare_face": "each element's outermost atom lies at a depth of 0.0 Å for O, 0.6 Å for Sc and 0.6 Å for Ag", "hse06_gap_eV": 3.52, "r2scan_rvv10_gap_without_spin_orbit_coupling_eV": 2.52, "spin_orbit_coupling_included": true, "bare_ionisation_energy_eV": 6.1, "bare_electron_affinity_eV": 2.58}, "film": {"formula": "Ta", "space_group": "Im-3m", "lattice_lengths_A": [3.294, 3.294, 3.294], "face": "(100)", "cells_in_the_ending": 1, "outer_planes_before_relaxing": "Ta, Ta at 1.6 Å", "note": "The lattice lengths are the unstrained crystal's, and the bare levels the strained film's.", "bare_work_function_eV": 4.18}, "fit": "2 cells of Ta(100) on 1 of AgScO₂(01-12), with [001] along [2-1-10], in 20.7 Å² and 42 atoms; the film is strained by −1.9% and −2.9% in the plane and +3.5% along its normal", "values": {"electron_barrier_eV": 0.3, "hole_barrier_eV": 3.22, "work_of_separation_J_per_m2": 2.89, "shortest_distance_across_A": 2.04, "interface_dipole_eV": 1.3}, "standard_errors": {"electron_barrier_eV": 0.2, "hole_barrier_eV": 0.2, "interface_dipole_eV": 0.2}, "definitions": {"electron_barrier_eV": "The substrate's conduction edge less the Fermi level.", "hole_barrier_eV": "The Fermi level less the substrate's valence edge.", "work_of_separation_J_per_m2": "The energy to part the interface into two relaxed slabs, with the film still strained.", "shortest_distance_across_A": "The shortest distance between an atom of the substrate and one of the film.", "interface_dipole_eV": "How far joining raises the film's levels against the substrate's, from where a common vacuum level puts them.", "standard_errors": "Rough allowances for tied endings, a field in a slab, charge in r²SCAN's bands or a semimetal's gap on the k-mesh. They aren't statistical, and leave out the method's own error."}, "search": ["the learned potential PET-MAD, with D3's dispersion, relaxed 32 placings, and has a work of separation of 3.45 J/m² for this one", "AgScO₂ ends, before relaxing and in one cell of its face, in O, AgSc at 0.6 Å, O at 1.2 Å, O at 2.7 Å"], "other_endings": [], "bonding": "shortest distance across 2.04 Å (Ta–O, the film's atom first); contacts within 1.17 times their covalent radii and 0.7 Å of both atoms' shortest: Ta–O 9.7 per nm² at 2.04–2.39 Å, Ta–Ag 14.5 per nm² at 2.80–3.25 Å, Ta–Sc 4.8 per nm² at 3.75 Å", "structure": {"cell_A": [[3.199, 0.0, 0.0], [0.0, 6.46, 0.0], [0.0, 0.0, 43.2]], "symbols": "O Ag Sc O O Ag Sc O O Ag Sc O O Ag Sc O O Ag Sc O O Ag Sc O O Ag Sc O Ta Ta Ta Ta Ta Ta Ta Ta Ta Ta Ta Ta Ta Ta", "substrate_atoms": 28, "positions_from_the_learned_potential_A": [[3.2, 3.62, 7.48], [3.2, 1.65, 8.06], [1.6, 4.68, 8.07], [0.0, 6.08, 8.5], [1.6, 4.47, 10.08], [1.6, 2.49, 10.66], [3.2, 5.76, 10.59], [1.6, 0.5, 11.2], [3.2, 5.27, 12.66], [3.2, 3.29, 13.25], [1.6, 0.06, 13.25], [3.2, 1.31, 13.84], [1.6, 6.06, 15.31], [1.6, 4.08, 15.9], [3.2, 0.85, 15.9], [1.6, 2.1, 16.49], [0.0, 0.4, 17.97], [3.2, 4.88, 18.56], [1.6, 1.65, 18.56], [3.2, 2.9, 19.15], [1.6, 1.31, 20.71], [1.6, 5.76, 20.98], [3.2, 2.55, 21.17], [1.6, 3.8, 21.6], [0.0, 2.59, 23.55], [1.61, 0.68, 23.93], [1.6, 3.97, 23.61], [0.0, 5.23, 23.8], [0.01, 2.35, 35.72], [1.61, 0.74, 34.2], [0.01, 2.35, 32.5], [1.61, 0.74, 30.78], [0.01, 2.37, 29.09], [1.61, 0.75, 27.48], [0.01, 2.24, 25.69], [0.01, 5.58, 35.72], [1.61, 3.97, 34.2], [0.01, 5.58, 32.5], [1.61, 3.97, 30.78], [0.01, 5.56, 29.08], [1.61, 3.94, 27.24], [0.01, 5.66, 25.78]], "relaxed_positions_A": [[3.2, 3.62, 7.48], [3.2, 1.65, 8.06], [1.6, 4.68, 8.07], [0.0, 6.08, 8.5], [1.6, 4.47, 10.08], [1.6, 2.49, 10.66], [3.2, 5.76, 10.59], [1.6, 0.5, 11.2], [3.2, 5.27, 12.66], [3.2, 3.29, 13.25], [1.6, 0.06, 13.25], [3.2, 1.31, 13.84], [1.6, 6.06, 15.31], [1.6, 4.08, 15.9], [3.2, 0.85, 15.9], [1.6, 2.1, 16.49], [0.0, 0.4, 17.97], [3.2, 4.88, 18.56], [1.6, 1.65, 18.56], [3.2, 2.9, 19.15], [1.6, 1.24, 20.65], [1.6, 5.71, 21.03], [3.2, 2.48, 21.21], [1.6, 3.74, 21.57], [0.0, 2.4, 23.42], [1.6, 0.58, 24.16], [1.6, 3.79, 23.63], [0.0, 5.11, 23.81], [-0.0, 2.22, 35.74], [1.6, 0.6, 34.22], [-0.0, 2.22, 32.51], [1.6, 0.6, 30.79], [0.0, 2.22, 29.08], [1.6, 0.61, 27.41], [0.0, 2.19, 25.8], [-0.0, 5.45, 35.74], [1.6, 3.83, 34.22], [-0.0, 5.45, 32.51], [1.6, 3.83, 30.79], [0.0, 5.44, 29.07], [1.6, 3.81, 27.38], [0.0, 5.43, 25.83]], "largest_force_eV_per_A": 0.03}, "notes_on_the_results": {"warnings": ["The Fermi level has reached r²SCAN's own conduction band, whose carriers hold it back, so the barriers are less sure. The edges are read just behind the relaxed atoms.", "The joined cell has rearranged, moving an atom of Ag in AgScO₂ by 1.7 Å, and another search could end elsewhere."]}, "run_times": ["structure search with the learned potential PET-MAD and D3 (42 atoms): 105 s on 16 vCPUs (AMD EPYC).", "r²SCAN+rVV10 potentials and edges of a bulk crystal in our DFT code (4 atoms): 5 s on 16 vCPUs (AMD EPYC).", "HSE06 band edges of a bulk crystal in our DFT code (4 atoms): 9 s on 16 vCPUs (AMD EPYC).", "r²SCAN+rVV10 relaxation of a slab in our DFT code, 3 runs (14 to 42 atoms): 29 to 306 s each on 16 vCPUs (Intel Xeon).", "r²SCAN+rVV10 single point of a slab in our DFT code, 3 runs (14 to 42 atoms): 23 to 103 s each on 16 vCPUs (Intel Xeon)."]}